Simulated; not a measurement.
{"material": "P4₂/mnm ZnSb₂O₆(100) on Fm-3m CsH(100)", "family": "junctions of semiconductors and insulators", "design": {"substrate": "CsH", "film": "ZnSb2O6", "fit": 1}, "method": "One abrupt interface between two stoichiometric slabs in vacuum, at 0 K, with the film strained to the substrate. Indices are on the axes of each space group's standard setting. Each crystal was relaxed beforehand in r²SCAN+rVV10 in VASP. The learned potential PET-MAD ranked its faces and endings, and with D3 chose the arrangement, and but for magnetic metals and some other magnets set the film's thinning and inner displacements and each slab's far face, which DFT holds as they are. r²SCAN+rVV10 in our DFT code (PAW, 480 eV, dipole correction) relaxed up to 6 Å on each side of the interface, and the same atoms of each slab alone, for up to three pairs of endings. The values are those of the pair with the highest work of separation less the cost of its two cuts, which is the potential's less what the bare slabs gain in DFT. Band edges are those of the unstrained bulk crystals in HSE06, plus any spin–orbit shift from r²SCAN in VASP, lined up by the atoms' potentials in each slab's middle, and followed to the interface along any field there.", "check_against_measurements": {"summary": "The valence offsets were compared with published measurements on 103 pairs, whatever face was measured, and the conduction offsets on 40, many of them derived from measured gaps. They were 0.91 and 0.93 eV off (root mean square). Half of the valence offsets were within 0.38 eV, but 19 missed by over 1 eV, and the worst by 3.9 eV. Sorted afterwards, those with a face that is said to be made neutral by a partly filled plane, or with a warning of a field, did no better than predicting no change, and those with a gap of over 6 eV were about 1.2 eV off. The work and the dipole are unchecked. About a fifth of the library was added after this comparison: most of its magnets, ordered alloys and semimetals, every crystal of over 24 atoms, and those with Pr, Nd or a noble gas.", "properties": {"valence offset": {"bar": "missed, with a mean error in a change of 0.92 eV, against a bar of 0.35 and 1.76 for predicting no change", "least_change_taken_as_resolved": "0.95 eV"}, "conduction offset": {"bar": "missed, with a mean error in a change of 0.70 eV, against a bar of 0.35 and 1.42 for predicting no change", "least_change_taken_as_resolved": "0.95 eV"}}}, "known_limit": "Our DFT code often warns that a k-mesh, which is shifted off Γ, lacks the crystal's symmetry. For 107 bulk crystals with that warning, the HSE06 gaps were within 0.1 eV of VASP's. Its effect on the slabs is untested.", "warnings": ["Nothing tests how far the two crystals would react in time, or whether this interface could be grown. Other faces, endings or oxygen contents can give very different values."], "caution": "Some of these results are doubtful; see the notes after them.", "substrate": {"formula": "CsH", "space_group": "Fm-3m", "lattice_lengths_A": [6.315, 6.315, 6.315], "face": "(100)", "cells_in_the_ending": 1, "outer_planes_before_relaxing": "CsH, CsH at 3.2 Å", "on_the_relaxed_bare_face": "each element's outermost atom lies at a depth of 0.0 Å for Cs and 0.1 Å for H", "hse06_gap_eV": 3.22, "r2scan_rvv10_gap_without_spin_orbit_coupling_eV": 2.56, "spin_orbit_coupling_included": true, "bare_ionisation_energy_eV": 3.61, "bare_electron_affinity_eV": 0.39}, "film": {"formula": "ZnSb2O6", "space_group": "P4_2/mnm", "lattice_lengths_A": [4.668, 4.668, 9.299], "face": "(100)", "cells_in_the_ending": 1, "outer_planes_before_relaxing": "O₃, ZnSb₂ at 0.9 Å, O₃ at 1.8 Å, O₃ at 2.3 Å", "on_the_relaxed_bare_face": "each element's outermost atom lies at a depth of 0.0 Å for O, 0.9 Å for Zn and 1.2 Å for Sb", "note": "The lattice lengths are the unstrained crystal's, and the bare levels the strained film's.", "hse06_gap_eV": 2.81, "r2scan_rvv10_gap_without_spin_orbit_coupling_eV": 1.65, "spin_orbit_coupling_included": true, "bare_ionisation_energy_eV": 9.55, "bare_electron_affinity_eV": 6.74}, "fit": "1 cell of ZnSb₂O₆(100) on 2 of CsH(100), with [010] along [011], in 39.9 Å² and 96 atoms; the film is strained by −4.0% and −4.3% in the plane and +4.9% along its normal", "values": {"valence_offset_eV": -3.44, "conduction_offset_eV": -3.85, "work_of_separation_J_per_m2": 0.46, "shortest_distance_across_A": 2.98, "interface_dipole_eV": 2.5, "alignment": "a broken gap (type III), with the lower conduction edge in ZnSb₂O₆ and the higher valence edge in CsH"}, "standard_errors": {"valence_offset_eV": 0.2, "conduction_offset_eV": 0.2, "interface_dipole_eV": 0.2}, "definitions": {"valence_offset_eV": "The film's valence edge less the substrate's.", "conduction_offset_eV": "The film's conduction edge less the substrate's.", "work_of_separation_J_per_m2": "The energy to part the interface into two relaxed slabs, with the film still strained.", "shortest_distance_across_A": "The shortest distance between an atom of the substrate and one of the film.", "interface_dipole_eV": "How far joining raises the film's levels against the substrate's, from where a common vacuum level puts them.", "standard_errors": "Rough allowances for tied endings, a field in a slab, charge in r²SCAN's bands or a semimetal's gap on the k-mesh. They aren't statistical, and leave out the method's own error."}, "search": ["the learned potential PET-MAD, with D3's dispersion, relaxed 32 placings, and has a work of separation of 0.73 J/m² for this one", "CsH ends, before relaxing and in one cell of its face, in CsH, CsH at 3.2 Å", "ZnSb₂O₆ ends, before relaxing and in one cell of its face, in O₃, ZnSb₂ at 0.9 Å, O₃ at 1.8 Å, O₃ at 2.3 Å"], "other_endings": [], "bonding": "shortest distance across 2.98 Å (O–Cs, the film's atom first); contacts within 1.17 times their covalent radii and 0.7 Å of both atoms' shortest: O–Cs 5.0 per nm² at 2.98–3.01 Å", "structure": {"cell_A": [[4.465, 0.0, 0.0], [0.0, 8.93, 0.0], [0.0, 0.0, 51.84]], "symbols": "Cs H Cs H Cs H Cs H Cs H Cs H Cs H Cs H Cs H Cs H Cs H Cs H O O O Zn Sb Sb O O O O O O Zn Sb Sb O O O O O O Zn Sb Sb O O O O O O Zn Sb Sb O O O O O O Zn Sb Sb O O O O O O Zn Sb Sb O O O O O O Zn Sb Sb O O O O O O Zn Sb Sb O O O", "substrate_atoms": 24, "positions_from_the_learned_potential_A": [[2.23, 2.23, 6.77], [4.46, 4.46, 6.84], [0.01, 0.01, 9.93], [2.22, 2.23, 9.91], [2.23, 2.23, 13.09], [0.0, 0.0, 13.09], [0.0, 0.0, 16.25], [2.23, 2.23, 16.25], [2.26, 2.23, 19.59], [0.0, 0.01, 19.25], [4.43, 8.93, 23.01], [2.19, 2.23, 22.55], [2.23, 6.7, 6.77], [4.46, 8.92, 6.84], [0.01, 4.47, 9.93], [2.22, 6.7, 9.91], [2.23, 6.7, 13.09], [-0.0, 4.47, 13.09], [-0.0, 4.47, 16.25], [2.23, 6.7, 16.25], [2.24, 6.69, 19.52], [0.0, 4.45, 19.25], [0.05, 4.48, 22.99], [2.18, 6.69, 22.43], [1.16, 0.45, 45.07], [1.16, 3.64, 45.07], [1.4, 6.51, 44.87], [0.63, 2.05, 44.13], [0.6, 4.99, 43.91], [0.6, 8.03, 43.91], [3.93, 6.51, 43.25], [3.89, 3.59, 43.12], [3.89, 0.5, 43.12], [1.72, 8.01, 42.31], [1.72, 5.01, 42.3], [1.75, 2.04, 42.33], [2.82, 6.51, 41.46], [2.76, 0.54, 41.5], [2.76, 3.55, 41.5], [3.73, 2.04, 40.68], [3.78, 4.97, 40.62], [3.78, 8.05, 40.62], [1.55, 0.52, 39.92], [1.55, 3.57, 39.92], [1.5, 6.51, 39.87], [0.54, 2.04, 39.04], [0.55, 5.0, 39.04], [0.55, 8.02, 39.04], [4.07, 6.51, 38.2], [4.04, 3.57, 38.13], [4.04, 0.52, 38.13], [1.8, 8.03, 37.51], [1.8, 4.99, 37.5], [1.84, 2.04, 37.44], [2.78, 6.51, 36.6], [2.78, 0.53, 36.6], [2.78, 3.56, 36.6], [3.72, 2.04, 35.75], [3.75, 4.99, 35.69], [3.75, 8.03, 35.69], [1.52, 0.52, 35.06], [1.52, 3.57, 35.06], [1.48, 6.51, 34.99], [0.54, 2.04, 34.15], [0.55, 5.0, 34.15], [0.55, 8.02, 34.15], [4.07, 6.51, 33.3], [4.04, 3.57, 33.24], [4.04, 0.52, 33.24], [1.8, 8.03, 32.61], [1.8, 4.99, 32.61], [1.84, 2.04, 32.55], [2.78, 6.51, 31.7], [2.78, 0.53, 31.7], [2.78, 3.56, 31.7], [3.72, 2.05, 30.84], [3.77, 4.99, 30.79], [3.77, 8.03, 30.79], [1.57, 0.5, 30.09], [1.56, 3.59, 30.09], [1.52, 6.51, 30.02], [0.58, 2.05, 29.33], [0.52, 5.01, 29.24], [0.53, 8.01, 29.24], [4.0, 6.51, 28.38], [3.97, 3.54, 28.39], [3.97, 0.55, 28.4], [1.64, 8.06, 27.58], [1.64, 4.96, 27.58], [1.68, 2.04, 27.46], [2.84, 6.51, 26.68], [2.83, 0.53, 26.85], [2.83, 3.56, 26.84], [3.61, 2.04, 25.83], [3.35, 4.92, 25.64], [3.37, 8.11, 25.65]], "relaxed_positions_A": [[2.23, 2.23, 6.77], [4.46, 4.46, 6.84], [0.01, 0.01, 9.93], [2.22, 2.23, 9.91], [2.23, 2.23, 13.09], [0.0, 0.0, 13.09], [0.0, 0.0, 16.25], [2.23, 2.23, 16.25], [2.23, 2.23, 19.51], [-0.01, 0.01, 19.41], [4.44, 8.93, 22.92], [2.19, 2.24, 22.58], [2.23, 6.7, 6.77], [4.46, 8.92, 6.84], [0.01, 4.47, 9.93], [2.22, 6.7, 9.91], [2.23, 6.7, 13.09], [0.0, 4.47, 13.09], [0.0, 4.47, 16.25], [2.23, 6.7, 16.25], [2.23, 6.7, 19.44], [-0.01, 4.45, 19.41], [0.01, 4.49, 22.88], [2.21, 6.71, 22.42], [1.15, 0.45, 45.03], [1.16, 3.64, 45.03], [1.4, 6.51, 44.83], [0.63, 2.05, 44.09], [0.6, 4.99, 43.87], [0.6, 8.03, 43.87], [3.93, 6.51, 43.21], [3.89, 3.59, 43.08], [3.89, 0.5, 43.08], [1.72, 8.01, 42.27], [1.72, 5.01, 42.27], [1.75, 2.04, 42.29], [2.81, 6.51, 41.42], [2.76, 0.54, 41.46], [2.76, 3.54, 41.46], [3.73, 2.04, 40.64], [3.78, 4.97, 40.58], [3.78, 8.05, 40.58], [1.55, 0.52, 39.89], [1.55, 3.57, 39.89], [1.5, 6.51, 39.83], [0.54, 2.04, 39.0], [0.54, 5.0, 39.0], [0.54, 8.02, 39.0], [4.07, 6.51, 38.16], [4.03, 3.57, 38.1], [4.04, 0.52, 38.09], [1.8, 8.03, 37.47], [1.8, 4.99, 37.47], [1.84, 2.04, 37.4], [2.78, 6.51, 36.56], [2.78, 0.53, 36.56], [2.78, 3.56, 36.56], [3.72, 2.04, 35.71], [3.75, 4.98, 35.65], [3.75, 8.03, 35.65], [1.52, 0.52, 35.02], [1.52, 3.56, 35.02], [1.48, 6.51, 34.96], [0.54, 2.04, 34.11], [0.54, 5.0, 34.11], [0.54, 8.02, 34.11], [4.07, 6.51, 33.26], [4.03, 3.57, 33.2], [4.04, 0.52, 33.2], [1.8, 8.03, 32.57], [1.8, 4.99, 32.57], [1.84, 2.04, 32.51], [2.78, 6.51, 31.66], [2.78, 0.53, 31.66], [2.78, 3.56, 31.66], [3.73, 2.04, 30.83], [3.78, 4.98, 30.77], [3.78, 8.03, 30.77], [1.55, 0.5, 30.08], [1.55, 3.58, 30.08], [1.5, 6.51, 30.01], [0.58, 2.04, 29.25], [0.53, 5.01, 29.2], [0.53, 8.01, 29.2], [3.99, 6.51, 28.37], [3.96, 3.55, 28.36], [3.96, 0.54, 28.37], [1.66, 8.05, 27.57], [1.66, 4.97, 27.57], [1.69, 2.04, 27.44], [2.84, 6.51, 26.62], [2.83, 0.52, 26.8], [2.83, 3.56, 26.79], [3.64, 2.04, 25.82], [3.37, 4.92, 25.61], [3.38, 8.1, 25.61]], "largest_force_eV_per_A": 0.033}, "notes_on_the_results": {"warnings": ["The slab of CsH carries a field, by which its levels are put 0.17 eV higher at the interface than in its middle. The values are less sure for that.", "The slab of ZnSb₂O₆ carries a field, by which its levels are put 0.21 eV lower at the interface than in its middle. The values are less sure for that.", "In r²SCAN's narrower gaps the two crystals' bands overlap, so charge that passes between them may make the offsets too small."]}, "run_times": ["structure search with the learned potential PET-MAD and D3 (96 atoms): 214 s on 16 vCPUs (AMD EPYC).", "r²SCAN+rVV10 potentials and edges of a bulk crystal in our DFT code, 2 runs (2 to 18 atoms): 3 to 7 s each on 16 vCPUs (AMD EPYC).", "HSE06 band edges of a bulk crystal in our DFT code, 2 runs (2 to 18 atoms): 4 to 8 s each on 16 vCPUs (AMD EPYC).", "r²SCAN+rVV10 relaxation of a slab in our DFT code, 3 runs (24 to 96 atoms): 14 to 241 s each on 16 vCPUs (AMD EPYC, Intel Xeon).", "r²SCAN+rVV10 single point of a slab in our DFT code, 3 runs (24 to 96 atoms): 23 to 149 s each on 16 vCPUs (Intel Xeon)."]}